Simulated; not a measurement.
{"material": "I4/mcm SrS₂(112) on P-4m2 Ga₂AsP(001) [zincblende (100)]", "family": "junctions of semiconductors and insulators", "design": {"substrate": "Ga2AsP", "film": "SrS2", "fit": 1}, "method": "One abrupt interface between two stoichiometric slabs in vacuum, at 0 K, with the film strained to the substrate. Indices are on the axes of each space group's standard setting. Each crystal was relaxed beforehand in r²SCAN+rVV10 in VASP. The learned potential PET-MAD ranked its faces and endings, and with D3 chose the arrangement, and but for magnetic metals and some other magnets set the film's thinning and inner displacements and each slab's far face, which DFT holds as they are. r²SCAN+rVV10 in our DFT code (PAW, 480 eV, dipole correction) relaxed up to 6 Å on each side of the interface, and the same atoms of each slab alone, for up to three pairs of endings. The values are those of the pair with the highest work of separation less the cost of its two cuts, which is the potential's less what the bare slabs gain in DFT. Band edges are those of the unstrained bulk crystals in HSE06, plus any spin–orbit shift from r²SCAN in VASP, lined up by the atoms' potentials in each slab's middle, and followed to the interface along any field there.", "check_against_measurements": {"summary": "The valence offsets were compared with published measurements on 103 pairs, whatever face was measured, and the conduction offsets on 40, many of them derived from measured gaps. They were 0.91 and 0.93 eV off (root mean square). Half of the valence offsets were within 0.38 eV, but 19 missed by over 1 eV, and the worst by 3.9 eV. Sorted afterwards, those with a face that is said to be made neutral by a partly filled plane, or with a warning of a field, did no better than predicting no change, and those with a gap of over 6 eV were about 1.2 eV off. The work and the dipole are unchecked. About a fifth of the library was added after this comparison: most of its magnets, ordered alloys and semimetals, every crystal of over 24 atoms, and those with Pr, Nd or a noble gas.", "properties": {"valence offset": {"bar": "missed, with a mean error in a change of 0.92 eV, against a bar of 0.35 and 1.76 for predicting no change", "least_change_taken_as_resolved": "0.95 eV"}, "conduction offset": {"bar": "missed, with a mean error in a change of 0.70 eV, against a bar of 0.35 and 1.42 for predicting no change", "least_change_taken_as_resolved": "0.95 eV"}}}, "warnings": ["Under this face, Ga₂AsP's ordered cell has planes with unlike shares of As and P, where a random alloy's are alike. So its bare levels and the values belong to this ordering and ending, and needn't be the alloy's.", "Ga₂AsP is a small ordered cell, which stands for a crystal whose mixed atoms are usually disordered. Its gap and band edges may differ from a random one's by a few tenths of an eV.", "Nothing tests how far the two crystals would react in time, or whether this interface could be grown. Other faces, endings or oxygen contents can give very different values."], "caution": "Some of these results are doubtful; see the notes after them.", "substrate": {"formula": "Ga2AsP", "space_group": "P-4m2", "lattice_lengths_A": [3.912, 3.912, 5.561], "face": "(001)", "cells_in_the_ending": 2, "outer_planes_before_relaxing": "Ga, P₂ at 1.3 Å, Ga₂ at 2.7 Å", "on_the_relaxed_bare_face": "each element's outermost atom lies at a depth of 0.0 Å for Ga, 0.2 Å for P and 3.1 Å for As", "hse06_gap_eV": 1.76, "r2scan_rvv10_gap_without_spin_orbit_coupling_eV": 1.45, "spin_orbit_coupling_included": true, "bare_ionisation_energy_eV": 5.08, "bare_electron_affinity_eV": 3.32}, "film": {"formula": "SrS2", "space_group": "I4/mcm", "lattice_lengths_A": [6.103, 6.103, 7.635], "face": "(112)", "cells_in_the_ending": 1, "outer_planes_before_relaxing": "S, Sr₂S₂ at 0.7 Å, S at 1.4 Å, S at 2.9 Å", "on_the_relaxed_bare_face": "each element's outermost atom lies at a depth of 0.0 Å for S and 1.0 Å for Sr", "note": "The lattice lengths are the unstrained crystal's, and the bare levels the strained film's.", "hse06_gap_eV": 2.38, "r2scan_rvv10_gap_without_spin_orbit_coupling_eV": 1.68, "spin_orbit_coupling_included": true, "bare_ionisation_energy_eV": 4.31, "bare_electron_affinity_eV": 1.94}, "fit": "2 cells of SrS₂(112) on 6 of Ga₂AsP(001), with [11-1] along [110], in 91.8 Å² and 180 atoms; the film is strained by −3.8% and −4.0% in the plane and +2.8% along its normal", "values": {"valence_offset_eV": -0.37, "conduction_offset_eV": 0.24, "work_of_separation_J_per_m2": 0.97, "shortest_distance_across_A": 2.3, "interface_dipole_eV": -1.14, "alignment": "straddling (type I), with the lower conduction edge in Ga₂AsP and the higher valence edge in Ga₂AsP"}, "standard_errors": {}, "definitions": {"valence_offset_eV": "The film's valence edge less the substrate's.", "conduction_offset_eV": "The film's conduction edge less the substrate's.", "work_of_separation_J_per_m2": "The energy to part the interface into two relaxed slabs, with the film still strained.", "shortest_distance_across_A": "The shortest distance between an atom of the substrate and one of the film.", "interface_dipole_eV": "How far joining raises the film's levels against the substrate's, from where a common vacuum level puts them."}, "search": ["the learned potential PET-MAD, with D3's dispersion, relaxed 32 placings of 2 pairs of endings, and has a work of separation of 0.97 J/m² for this one", "Ga₂AsP(001) is made neutral by a partly filled outer plane, and ends, before relaxing and in 2 cells of its face, in Ga, P₂ at 1.3 Å, Ga₂ at 2.7 Å", "SrS₂ ends, before relaxing and in one cell of its face, in S, Sr₂S₂ at 0.7 Å, S at 1.4 Å, S at 2.9 Å", "Ga₂AsP's indices are on its ordered cell's axes, and its (001) is the (100) face of its parent zincblende"], "other_endings": ["in the same DFT with Ga₂AsP ending in Ga, As₂ at 1.4 Å, Ga₂ at 2.9 Å, which ranks 0.06 J/m² behind: valence offset −0.60 eV, conduction offset +0.02 eV, dipole −1.22 eV and work of separation 0.91 J/m², with a bare ionisation energy of 4.94 eV for Ga₂AsP and S–Ga nearest across (its joined cell's furthest atom, of Ga, moved 0.92 Å)"], "bonding": "shortest distance across 2.30 Å (S–Ga, the film's atom first); contacts within 1.17 times their covalent radii and 0.7 Å of both atoms' shortest: S–Ga 4.4 per nm² at 2.30–2.58 Å, Sr–P 6.5 per nm² at 3.14–3.43 Å", "structure": {"cell_A": [[3.912, 3.912, 0.0], [-11.737, 11.737, 0.0], [0.0, 0.0, 56.0]], "symbols": "Ga As As Ga Ga P P Ga Ga As As Ga Ga P P Ga Ga As As Ga Ga P P Ga Ga As As Ga Ga P P Ga Ga As As Ga Ga P P Ga Ga As As Ga Ga P P Ga Ga As As Ga Ga P P Ga Ga As As Ga Ga P P Ga Ga As As Ga Ga P P Ga Ga As As Ga Ga P P Ga Ga As As Ga Ga P P Ga Ga As As Ga Ga P P Ga S Sr Sr S S S S Sr Sr S S S S Sr Sr S S S S Sr Sr S S S S Sr Sr S S S S Sr Sr S S S S Sr Sr S S S S Sr Sr S S S S Sr Sr S S S S Sr Sr S S S S Sr Sr S S S S Sr Sr S S S S Sr Sr S S S S Sr Sr S S S", "substrate_atoms": 96, "positions_from_the_learned_potential_A": [[-1.96, 3.92, 7.38], [3.59, 3.92, 7.49], [0.32, 3.92, 7.49], [0.0, 5.87, 9.02], [-0.0, 1.96, 9.02], [-9.78, 13.69, 10.39], [-1.95, 1.96, 10.39], [1.96, 3.91, 11.72], [-1.96, 3.91, 11.72], [0.0, 0.0, 13.16], [0.0, 3.91, 13.16], [0.0, 5.87, 14.6], [0.0, 1.96, 14.6], [1.96, 1.96, 15.94], [1.96, 5.87, 15.94], [1.96, 3.91, 17.29], [-1.96, 3.91, 17.29], [0.0, 0.0, 18.72], [0.0, 3.91, 18.72], [0.0, 5.87, 20.16], [0.0, 1.96, 20.16], [1.96, 1.96, 21.51], [1.96, 5.87, 21.51], [1.97, 3.91, 22.87], [-1.92, 3.92, 22.88], [3.9, 3.91, 24.33], [0.04, 3.93, 24.32], [0.07, 5.87, 25.8], [0.02, 1.97, 25.76], [-9.86, 13.56, 27.25], [-1.85, 2.22, 27.18], [1.84, 4.01, 28.01], [-5.87, 7.83, 7.38], [-0.32, 7.83, 7.49], [-3.59, 7.83, 7.49], [-3.91, 9.78, 9.02], [-3.91, 5.87, 9.02], [-1.96, 5.86, 10.39], [-5.87, 5.88, 10.39], [-1.96, 7.82, 11.72], [-5.87, 7.82, 11.72], [-3.91, 3.91, 13.16], [-3.91, 7.82, 13.16], [-3.91, 9.78, 14.6], [-3.91, 5.87, 14.6], [-1.96, 5.87, 15.94], [-1.96, 9.78, 15.94], [-1.96, 7.82, 17.29], [-5.87, 7.82, 17.29], [-3.91, 3.91, 18.72], [-3.91, 7.82, 18.72], [-3.91, 9.78, 20.16], [-3.91, 5.87, 20.16], [-1.96, 5.87, 21.51], [-1.96, 9.78, 21.51], [-1.92, 7.82, 22.83], [-5.87, 7.83, 22.83], [0.01, 7.79, 24.28], [-3.89, 7.83, 24.21], [-3.89, 9.75, 25.7], [-3.93, 5.89, 25.62], [-2.03, 5.68, 27.02], [-5.82, 6.07, 27.08], [-1.92, 7.81, 27.72], [-9.78, 11.74, 7.38], [-4.23, 11.74, 7.49], [-7.5, 11.74, 7.49], [-7.82, 13.7, 9.02], [-7.83, 9.79, 9.02], [-5.87, 9.77, 10.39], [-9.78, 9.79, 10.39], [-5.87, 11.74, 11.72], [-9.78, 11.74, 11.72], [-7.82, 7.82, 13.16], [-7.82, 11.74, 13.16], [-7.82, 13.69, 14.6], [-7.82, 9.78, 14.6], [-5.87, 9.78, 15.94], [-5.87, 13.69, 15.94], [-5.87, 11.74, 17.29], [-9.78, 11.74, 17.29], [-7.82, 7.82, 18.72], [-7.82, 11.74, 18.72], [-7.82, 13.69, 20.16], [-7.82, 9.78, 20.16], [-5.87, 9.78, 21.51], [-5.87, 13.69, 21.51], [-5.91, 11.74, 22.84], [-9.8, 11.74, 22.88], [-3.93, 11.68, 24.21], [-7.85, 11.8, 24.3], [-7.87, 13.72, 25.86], [-7.86, 9.75, 25.57], [-5.94, 9.47, 26.93], [-9.69, 9.9, 27.08], [-5.81, 11.63, 27.58], [-7.3, 9.55, 48.62], [1.35, 3.6, 47.64], [-7.39, 12.32, 47.64], [0.16, 0.89, 47.73], [-10.09, 11.14, 47.72], [-8.31, 8.55, 47.07], [-8.57, 14.15, 45.52], [-9.57, 10.24, 44.8], [-0.74, 1.42, 44.81], [-6.87, 11.46, 44.79], [-5.39, 9.99, 44.79], [-9.61, 13.11, 44.03], [-7.8, 9.05, 42.6], [0.96, 3.15, 41.86], [-7.84, 11.94, 41.86], [-0.26, 0.47, 41.86], [-10.53, 10.71, 41.86], [-4.94, 11.91, 41.12], [-9.02, 13.7, 39.66], [-6.12, 13.67, 38.92], [2.68, 4.85, 38.92], [-7.34, 10.99, 38.92], [-5.88, 9.49, 38.92], [-10.07, 12.65, 38.18], [-8.28, 8.57, 36.72], [0.49, 2.68, 35.98], [-8.32, 11.46, 35.98], [3.18, 3.91, 35.98], [-7.1, 14.15, 35.98], [-5.42, 11.43, 35.24], [-9.49, 13.24, 33.78], [-6.59, 13.24, 33.11], [2.24, 4.41, 33.13], [-7.78, 10.54, 33.02], [-6.28, 9.08, 33.05], [-10.52, 12.19, 32.29], [-4.76, 12.22, 31.03], [0.02, 2.14, 30.12], [-8.89, 11.09, 29.94], [2.68, 3.44, 30.28], [-7.62, 13.69, 30.23], [-5.83, 10.95, 29.75], [-1.43, 3.68, 48.62], [-4.52, 9.47, 47.64], [-1.52, 6.45, 47.64], [-5.7, 6.76, 47.73], [-4.23, 5.28, 47.72], [-2.44, 2.68, 47.07], [-2.7, 8.28, 45.52], [-3.7, 4.37, 44.8], [-6.61, 7.29, 44.81], [-1.0, 5.59, 44.79], [0.48, 4.12, 44.79], [-3.75, 7.24, 44.03], [-1.93, 3.18, 42.6], [-4.91, 9.02, 41.86], [-1.97, 6.07, 41.86], [-6.13, 6.34, 41.86], [-4.66, 4.84, 41.86], [0.92, 6.04, 41.12], [-3.15, 7.83, 39.66], [-0.25, 7.81, 38.92], [-3.19, 10.72, 38.92], [-1.48, 5.13, 38.92], [-0.01, 3.63, 38.92], [-4.2, 6.78, 38.18], [-2.41, 2.7, 36.72], [-5.38, 8.55, 35.98], [-2.45, 5.59, 35.98], [-2.69, 9.78, 35.98], [-1.23, 8.28, 35.98], [0.45, 5.56, 35.24], [-3.65, 7.32, 33.68], [-0.73, 7.32, 33.07], [-3.6, 10.29, 33.08], [-1.94, 4.63, 32.96], [-0.44, 3.17, 33.01], [-4.66, 6.26, 32.16], [1.03, 6.06, 30.9], [-5.96, 7.91, 29.81], [-2.88, 4.98, 29.97], [-3.37, 9.16, 30.21], [-1.79, 7.78, 30.11], [-0.03, 4.94, 29.48]], "relaxed_positions_A": [[-1.96, 3.92, 7.38], [3.59, 3.92, 7.49], [0.32, 3.92, 7.49], [0.0, 5.87, 9.02], [-0.0, 1.96, 9.02], [-9.78, 13.69, 10.39], [-1.95, 1.96, 10.39], [1.96, 3.91, 11.72], [-1.96, 3.91, 11.72], [0.0, 0.0, 13.16], [0.0, 3.91, 13.16], [0.0, 5.87, 14.6], [0.0, 1.96, 14.6], [1.96, 1.96, 15.94], [1.96, 5.87, 15.94], [1.96, 3.91, 17.29], [-1.96, 3.91, 17.29], [0.0, 0.0, 18.72], [0.0, 3.91, 18.72], [0.0, 5.87, 20.16], [0.0, 1.96, 20.16], [1.96, 1.96, 21.51], [1.96, 5.87, 21.51], [1.97, 3.91, 22.86], [-1.93, 3.91, 22.86], [3.9, 3.91, 24.34], [0.03, 3.93, 24.32], [0.07, 5.88, 25.8], [0.02, 1.97, 25.76], [-9.87, 13.55, 27.27], [-1.84, 2.21, 27.19], [1.85, 4.0, 28.01], [-5.87, 7.83, 7.38], [-0.32, 7.83, 7.49], [-3.59, 7.83, 7.49], [-3.91, 9.78, 9.02], [-3.91, 5.87, 9.02], [-1.96, 5.86, 10.39], [-5.87, 5.88, 10.39], [-1.96, 7.82, 11.72], [-5.87, 7.82, 11.72], [-3.91, 3.91, 13.16], [-3.91, 7.82, 13.16], [-3.91, 9.78, 14.6], [-3.91, 5.87, 14.6], [-1.96, 5.87, 15.94], [-1.96, 9.78, 15.94], [-1.96, 7.82, 17.29], [-5.87, 7.82, 17.29], [-3.91, 3.91, 18.72], [-3.91, 7.82, 18.72], [-3.91, 9.78, 20.16], [-3.91, 5.87, 20.16], [-1.96, 5.87, 21.51], [-1.96, 9.78, 21.51], [-1.93, 7.82, 22.82], [-5.87, 7.83, 22.82], [0.01, 7.79, 24.28], [-3.9, 7.84, 24.23], [-3.89, 9.76, 25.7], [-3.93, 5.88, 25.62], [-2.04, 5.68, 27.03], [-5.82, 6.06, 27.09], [-1.92, 7.81, 27.72], [-9.78, 11.74, 7.38], [-4.23, 11.74, 7.49], [-7.5, 11.74, 7.49], [-7.82, 13.7, 9.02], [-7.83, 9.79, 9.02], [-5.87, 9.77, 10.39], [-9.78, 9.79, 10.39], [-5.87, 11.74, 11.72], [-9.78, 11.74, 11.72], [-7.82, 7.82, 13.16], [-7.82, 11.74, 13.16], [-7.82, 13.69, 14.6], [-7.82, 9.78, 14.6], [-5.87, 9.78, 15.94], [-5.87, 13.69, 15.94], [-5.87, 11.74, 17.29], [-9.78, 11.74, 17.29], [-7.82, 7.82, 18.72], [-7.82, 11.74, 18.72], [-7.82, 13.69, 20.16], [-7.82, 9.78, 20.16], [-5.87, 9.78, 21.51], [-5.87, 13.69, 21.51], [-5.91, 11.74, 22.83], [-9.8, 11.74, 22.86], [-3.94, 11.69, 24.21], [-7.84, 11.8, 24.3], [-7.87, 13.72, 25.85], [-7.86, 9.75, 25.57], [-5.95, 9.49, 26.94], [-9.69, 9.92, 27.09], [-5.81, 11.65, 27.57], [-7.29, 9.56, 48.63], [1.35, 3.61, 47.65], [-7.38, 12.33, 47.65], [0.17, 0.9, 47.73], [-10.09, 11.15, 47.72], [-8.3, 8.55, 47.08], [-8.56, 14.16, 45.53], [-9.56, 10.24, 44.81], [-0.74, 1.43, 44.81], [-6.86, 11.47, 44.8], [-5.38, 10.0, 44.8], [-9.61, 13.11, 44.03], [-7.8, 9.06, 42.6], [0.97, 3.16, 41.87], [-7.83, 11.94, 41.87], [-0.25, 0.48, 41.87], [-10.53, 10.72, 41.87], [-4.94, 11.92, 41.13], [-9.01, 13.71, 39.66], [-6.12, 13.68, 38.93], [2.69, 4.86, 38.93], [-7.34, 11.0, 38.93], [-5.87, 9.5, 38.93], [-10.07, 12.66, 38.19], [-8.27, 8.58, 36.72], [0.49, 2.68, 35.99], [-8.31, 11.47, 35.99], [3.18, 3.92, 35.99], [-7.09, 14.15, 35.99], [-5.41, 11.44, 35.25], [-9.49, 13.25, 33.79], [-6.58, 13.25, 33.09], [2.25, 4.41, 33.12], [-7.78, 10.55, 33.06], [-6.28, 9.08, 33.1], [-10.51, 12.2, 32.29], [-4.75, 12.23, 31.04], [0.01, 2.15, 30.08], [-8.87, 11.11, 29.91], [2.69, 3.43, 30.29], [-7.6, 13.7, 30.23], [-5.78, 10.94, 29.75], [-1.42, 3.69, 48.63], [-4.52, 9.48, 47.65], [-1.51, 6.46, 47.65], [-5.7, 6.77, 47.73], [-4.22, 5.28, 47.72], [-2.43, 2.68, 47.08], [-2.69, 8.29, 45.53], [-3.69, 4.38, 44.81], [-6.61, 7.29, 44.81], [-0.99, 5.6, 44.8], [0.49, 4.13, 44.8], [-3.74, 7.25, 44.03], [-1.93, 3.19, 42.6], [-4.9, 9.03, 41.87], [-1.97, 6.08, 41.87], [-6.12, 6.35, 41.87], [-4.66, 4.85, 41.87], [0.93, 6.05, 41.13], [-3.14, 7.84, 39.66], [-0.25, 7.81, 38.93], [-3.18, 10.73, 38.93], [-1.47, 5.13, 38.93], [-0.0, 3.63, 38.93], [-4.2, 6.79, 38.19], [-2.4, 2.71, 36.72], [-5.38, 8.55, 35.99], [-2.44, 5.6, 35.99], [-2.68, 9.78, 35.99], [-1.22, 8.28, 35.99], [0.45, 5.57, 35.25], [-3.66, 7.32, 33.7], [-0.74, 7.32, 33.07], [-3.61, 10.29, 33.05], [-1.95, 4.63, 33.0], [-0.44, 3.18, 33.04], [-4.66, 6.26, 32.17], [1.03, 6.06, 30.93], [-5.99, 7.89, 29.74], [-2.88, 4.98, 29.97], [-3.37, 9.11, 30.19], [-1.77, 7.77, 30.15], [-0.03, 4.97, 29.48]], "largest_force_eV_per_A": 0.075}, "notes_on_the_results": {"known_limit": "Our DFT code often warns that a k-mesh, which is shifted off Γ, lacks the crystal's symmetry. For 107 bulk crystals with that warning, the HSE06 gaps were within 0.1 eV of VASP's. Its effect on the slabs is untested. ", "warnings": ["Ga₂AsP's bare levels, and so the dipole, are those of its partly filled plane, and may be far from a real surface's. So may the line-up, where the crystals hardly bond."]}, "run_times": ["structure search with the learned potential PET-MAD and D3 (180 atoms): 511 s on 16 vCPUs (AMD EPYC).", "r²SCAN+rVV10 potentials and edges of a bulk crystal in our DFT code, 2 runs (4 to 6 atoms): 5 to 7 s each on 16 vCPUs (AMD EPYC, Intel Xeon).", "HSE06 band edges of a bulk crystal in our DFT code, 2 runs (4 to 6 atoms): 6 to 10 s each on 16 vCPUs (AMD EPYC).", "r²SCAN+rVV10 relaxation of a slab in our DFT code, 5 runs (84 to 180 atoms): 76 to 1,590 s each on 16 vCPUs (AMD EPYC, Intel Xeon).", "r²SCAN+rVV10 single point of a slab in our DFT code, 5 runs (84 to 180 atoms): 35 to 237 s each on 16 vCPUs (AMD EPYC, Intel Xeon)."]}